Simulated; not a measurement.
{"material": "Pnma NaMgF₃(010) on I4₁/a SrMoO₄(001)", "family": "junctions of semiconductors and insulators", "design": {"substrate": "SrMoO4", "film": "NaMgF3", "fit": 1}, "method": "One abrupt interface between two stoichiometric slabs in vacuum, at 0 K, with the film strained to the substrate. Indices are on the axes of each space group's standard setting. Each crystal was relaxed beforehand in r²SCAN+rVV10 in VASP. The learned potential PET-MAD ranked its faces and endings, and with D3 chose the arrangement, and but for magnetic metals and some other magnets set the film's thinning and inner displacements and each slab's far face, which DFT holds as they are. r²SCAN+rVV10 in our DFT code (PAW, 480 eV, dipole correction) relaxed up to 6 Å on each side of the interface, and the same atoms of each slab alone, for up to three pairs of endings. The values are those of the pair with the highest work of separation less the cost of its two cuts, which is the potential's less what the bare slabs gain in DFT. Band edges are those of the unstrained bulk crystals in HSE06, plus any spin–orbit shift from r²SCAN in VASP, lined up by the atoms' potentials in each slab's middle, and followed to the interface along any field there.", "check_against_measurements": {"summary": "The valence offsets were compared with published measurements on 103 pairs, whatever face was measured, and the conduction offsets on 40, many of them derived from measured gaps. They were 0.91 and 0.93 eV off (root mean square). Half of the valence offsets were within 0.38 eV, but 19 missed by over 1 eV, and the worst by 3.9 eV. Sorted afterwards, those with a face that is said to be made neutral by a partly filled plane, or with a warning of a field, did no better than predicting no change, and those with a gap of over 6 eV were about 1.2 eV off. The work and the dipole are unchecked. About a fifth of the library was added after this comparison: most of its magnets, ordered alloys and semimetals, every crystal of over 24 atoms, and those with Pr, Nd or a noble gas.", "properties": {"valence offset": {"bar": "missed, with a mean error in a change of 0.92 eV, against a bar of 0.35 and 1.76 for predicting no change", "least_change_taken_as_resolved": "0.95 eV"}, "conduction offset": {"bar": "missed, with a mean error in a change of 0.70 eV, against a bar of 0.35 and 1.42 for predicting no change", "least_change_taken_as_resolved": "0.95 eV"}}}, "known_limit": "Our DFT code often warns that a k-mesh, which is shifted off Γ, lacks the crystal's symmetry. For 107 bulk crystals with that warning, the HSE06 gaps were within 0.1 eV of VASP's. Its effect on the slabs is untested.", "warnings": ["Nothing tests how far the two crystals would react in time, or whether this interface could be grown. Other faces, endings or oxygen contents can give very different values."], "substrate": {"formula": "SrMoO4", "space_group": "I4_1/a", "lattice_lengths_A": [5.392, 5.392, 11.893], "face": "(001)", "cells_in_the_ending": 1, "outer_planes_before_relaxing": "O₂, SrMo at 1.0 Å, O₂ at 2.0 Å, O₂ at 3.0 Å", "on_the_relaxed_bare_face": "each element's outermost atom lies at a depth of 0.0 Å for O, 1.0 Å for Sr and 1.0 Å for Mo", "hse06_gap_eV": 5.18, "r2scan_rvv10_gap_without_spin_orbit_coupling_eV": 4.1, "spin_orbit_coupling_included": true, "bare_ionisation_energy_eV": 8.21, "bare_electron_affinity_eV": 3.02}, "film": {"formula": "NaMgF3", "space_group": "Pnma", "lattice_lengths_A": [5.442, 7.553, 5.269], "face": "(010)", "cells_in_the_ending": 1, "outer_planes_before_relaxing": "F₂, Mg₂ at 0.4 Å, F₂ at 0.8 Å, Na₂F₂ at 2.3 Å", "on_the_relaxed_bare_face": "each element's outermost atom lies at a depth of 0.0 Å for F, 0.4 Å for Mg and 2.2 Å for Na", "note": "The lattice lengths are the unstrained crystal's, and the bare levels the strained film's.", "hse06_gap_eV": 9.61, "r2scan_rvv10_gap_without_spin_orbit_coupling_eV": 8.16, "spin_orbit_coupling_included": false, "bare_ionisation_energy_eV": 9.69, "bare_electron_affinity_eV": 0.08}, "fit": "1 cell of NaMgF₃(010) on 1 of SrMoO₄(001), with [100] along [100], in 29.1 Å² and 92 atoms; the film is strained by +2.3% and −0.9% in the plane and −0.3% along its normal", "values": {"valence_offset_eV": -1.17, "conduction_offset_eV": 3.26, "work_of_separation_J_per_m2": 1.18, "shortest_distance_across_A": 2.09, "interface_dipole_eV": 0.32, "alignment": "straddling (type I), with the lower conduction edge in SrMoO₄ and the higher valence edge in SrMoO₄"}, "standard_errors": {}, "definitions": {"valence_offset_eV": "The film's valence edge less the substrate's.", "conduction_offset_eV": "The film's conduction edge less the substrate's.", "work_of_separation_J_per_m2": "The energy to part the interface into two relaxed slabs, with the film still strained.", "shortest_distance_across_A": "The shortest distance between an atom of the substrate and one of the film.", "interface_dipole_eV": "How far joining raises the film's levels against the substrate's, from where a common vacuum level puts them."}, "search": ["the learned potential PET-MAD, with D3's dispersion, relaxed 32 placings of 2 pairs of endings, and has a work of separation of 1.21 J/m² for this one", "SrMoO₄ ends, before relaxing and in one cell of its face, in O₂, SrMo at 1.0 Å, O₂ at 2.0 Å, O₂ at 3.0 Å", "NaMgF₃ ends, before relaxing and in one cell of its face, in F₂, Mg₂ at 0.4 Å, F₂ at 0.8 Å, Na₂F₂ at 2.3 Å"], "other_endings": ["in the same DFT with NaMgF₃ ending in Na₂F₂, F₂ at 1.5 Å, Mg₂ at 1.9 Å, F₂ at 2.3 Å, which ranks 0.37 J/m² behind: valence offset −2.28 eV, conduction offset +2.15 eV, dipole −1.20 eV and work of separation 0.81 J/m², with a bare ionisation energy of 9.28 eV for NaMgF₃ and Na–O nearest across (its joined cell's furthest atom, of O, moved 0.32 Å)"], "bonding": "shortest distance across 2.09 Å (Mg–O, the film's atom first); contacts within 1.17 times their covalent radii and 0.7 Å of both atoms' shortest: Mg–O 6.9 per nm² at 2.09–2.10 Å, F–Sr 3.4 per nm² at 2.44 Å", "structure": {"cell_A": [[5.392, 0.0, 0.0], [0.0, 5.392, 0.0], [0.0, 0.0, 51.84]], "symbols": "O O Sr Mo O O O O Sr Mo O O O O Sr Mo O O O O Sr Mo O O O O Sr Mo O O O O Sr Mo O O O O Sr Mo O O Na Na F F F F Mg Mg F F Na Na F F F F Mg Mg F F Na Na F F F F Mg Mg F F Na Na F F F F Mg Mg F F Na Na F F F F Mg Mg F F", "substrate_atoms": 42, "positions_from_the_learned_potential_A": [[0.83, 4.21, 6.6], [4.55, 1.18, 6.6], [2.69, 2.7, 7.57], [5.39, 0.0, 7.58], [4.1, 4.54, 8.5], [1.29, 0.85, 8.51], [1.27, 3.49, 9.52], [4.12, 1.9, 9.52], [2.69, 0.0, 10.49], [5.39, 2.7, 10.48], [4.63, 3.95, 11.47], [0.76, 1.44, 11.47], [3.46, 1.42, 12.49], [1.93, 3.97, 12.49], [5.39, 5.39, 13.47], [2.7, 2.7, 13.47], [1.42, 1.93, 14.45], [3.97, 3.46, 14.45], [3.97, 0.76, 15.47], [1.42, 4.63, 15.47], [5.39, 2.7, 16.45], [2.7, 5.39, 16.45], [1.93, 1.27, 17.43], [3.46, 4.12, 17.43], [0.76, 4.12, 18.44], [4.63, 1.27, 18.44], [2.7, 2.7, 19.42], [5.39, 5.39, 19.42], [4.12, 4.63, 20.4], [1.27, 0.76, 20.4], [1.25, 3.46, 21.43], [4.12, 1.93, 21.45], [2.7, 5.39, 22.37], [0.0, 2.69, 22.42], [4.58, 3.92, 23.42], [0.76, 1.4, 23.4], [3.44, 1.33, 24.47], [1.85, 3.94, 24.26], [0.01, 5.33, 25.41], [2.6, 2.69, 25.27], [1.29, 2.04, 26.25], [3.76, 3.53, 26.29], [3.9, 1.42, 45.06], [1.21, 4.34, 45.06], [0.74, 1.11, 45.24], [3.44, 4.66, 45.24], [5.24, 3.16, 43.71], [2.54, 2.6, 43.71], [3.62, 4.22, 43.36], [0.93, 1.55, 43.35], [2.0, 5.31, 42.98], [4.7, 0.46, 42.98], [3.35, 1.48, 41.43], [0.65, 4.29, 41.43], [1.08, 2.04, 41.45], [3.77, 3.72, 41.45], [4.71, 0.44, 39.93], [2.02, 5.32, 39.93], [0.92, 1.53, 39.56], [3.62, 4.23, 39.55], [2.52, 2.63, 39.18], [5.21, 3.14, 39.18], [3.89, 1.6, 37.67], [1.19, 4.16, 37.67], [0.75, 1.01, 37.67], [3.46, 4.75, 37.67], [5.21, 3.14, 36.16], [2.52, 2.63, 36.17], [3.62, 4.23, 35.79], [0.92, 1.53, 35.79], [2.01, 5.32, 35.42], [4.71, 0.44, 35.41], [3.34, 1.47, 33.9], [0.65, 4.29, 33.91], [1.09, 2.06, 33.91], [3.77, 3.71, 33.91], [4.73, 0.44, 32.42], [2.03, 5.33, 32.41], [0.92, 1.53, 32.01], [3.62, 4.24, 32.0], [2.51, 2.64, 31.64], [5.21, 3.13, 31.64], [3.88, 1.63, 30.12], [1.17, 4.15, 30.08], [0.74, 0.97, 30.12], [3.47, 4.8, 30.12], [5.14, 3.06, 28.65], [2.45, 2.68, 28.73], [3.6, 4.22, 28.25], [0.96, 1.52, 28.26], [1.97, 5.26, 27.8], [4.74, 0.41, 27.71]], "relaxed_positions_A": [[0.83, 4.21, 6.6], [4.55, 1.18, 6.6], [2.69, 2.7, 7.57], [5.39, 0.0, 7.58], [4.1, 4.54, 8.5], [1.29, 0.85, 8.51], [1.27, 3.49, 9.52], [4.12, 1.9, 9.52], [2.69, 0.0, 10.49], [5.39, 2.7, 10.48], [4.63, 3.95, 11.47], [0.76, 1.44, 11.47], [3.46, 1.42, 12.49], [1.93, 3.97, 12.49], [5.39, 5.39, 13.47], [2.7, 2.7, 13.47], [1.42, 1.93, 14.45], [3.97, 3.46, 14.45], [3.97, 0.76, 15.47], [1.42, 4.63, 15.47], [5.39, 2.7, 16.45], [2.7, 5.39, 16.45], [1.93, 1.27, 17.43], [3.46, 4.12, 17.43], [0.76, 4.12, 18.44], [4.63, 1.27, 18.44], [2.7, 2.7, 19.42], [5.39, 5.39, 19.42], [4.12, 4.63, 20.4], [1.27, 0.76, 20.4], [1.25, 3.45, 21.41], [4.13, 1.93, 21.43], [2.71, 5.39, 22.38], [0.01, 2.68, 22.41], [4.59, 3.91, 23.41], [0.76, 1.39, 23.38], [3.45, 1.32, 24.47], [1.86, 3.91, 24.22], [0.05, 5.31, 25.42], [2.61, 2.68, 25.25], [1.28, 2.06, 26.24], [3.76, 3.54, 26.27], [3.89, 1.45, 45.05], [1.19, 4.37, 45.05], [0.72, 1.13, 45.23], [3.42, 4.68, 45.23], [5.22, 3.19, 43.7], [2.52, 2.62, 43.7], [3.6, 4.24, 43.34], [0.91, 1.57, 43.34], [1.98, 5.33, 42.97], [4.68, 0.48, 42.97], [3.33, 1.5, 41.42], [0.63, 4.31, 41.42], [1.06, 2.07, 41.44], [3.75, 3.74, 41.44], [4.69, 0.46, 39.92], [2.0, 5.34, 39.92], [0.9, 1.56, 39.54], [3.6, 4.25, 39.54], [2.5, 2.65, 39.16], [5.19, 3.16, 39.17], [3.87, 1.62, 37.66], [1.17, 4.19, 37.66], [0.74, 1.03, 37.66], [3.44, 4.77, 37.66], [5.2, 3.16, 36.15], [2.5, 2.65, 36.16], [3.6, 4.25, 35.78], [0.9, 1.56, 35.78], [2.0, 5.34, 35.4], [4.69, 0.46, 35.4], [3.32, 1.49, 33.89], [0.63, 4.32, 33.89], [1.07, 2.08, 33.89], [3.75, 3.73, 33.89], [4.69, 0.46, 32.39], [2.0, 5.35, 32.39], [0.9, 1.55, 32.0], [3.59, 4.26, 31.99], [2.48, 2.66, 31.62], [5.18, 3.15, 31.62], [3.87, 1.65, 30.13], [1.14, 4.15, 30.08], [0.72, 0.98, 30.11], [3.43, 4.82, 30.09], [5.13, 3.08, 28.65], [2.44, 2.68, 28.72], [3.57, 4.24, 28.23], [0.94, 1.54, 28.24], [1.92, 5.25, 27.74], [4.7, 0.43, 27.69]], "largest_force_eV_per_A": 0.047}, "run_times": ["structure search with the learned potential PET-MAD and D3 (92 atoms): 234 s on 16 vCPUs (AMD EPYC).", "r²SCAN+rVV10 potentials and edges of a bulk crystal in our DFT code, 2 runs (12 to 20 atoms): 5 to 10 s each on 16 vCPUs (AMD EPYC, Intel Xeon).", "HSE06 band edges of a bulk crystal in our DFT code, 2 runs (12 to 20 atoms): 11 to 13 s each on 16 vCPUs (AMD EPYC).", "r²SCAN+rVV10 relaxation of a slab in our DFT code, 5 runs (42 to 92 atoms): 33 to 243 s each on 16 vCPUs (AMD EPYC).", "r²SCAN+rVV10 single point of a slab in our DFT code, 5 runs (42 to 92 atoms): 24 to 104 s each on 16 vCPUs (AMD EPYC, Intel Xeon)."]}